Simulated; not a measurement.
{"formula": "Y6MgSi2Se14", "space_group": "P3", "property": "orbital make-up of the electronic states", "method": {"name": "r²SCAN, with Löwdin's projections of the states", "program": "our DFT code", "known_error": "In our tests on 61 crystals, our DFT code and VASP agreed within 0.05 eV on a centre and 1 point on a share nine times in ten, but another choice of orbitals often changes a share by 10 to 60% of itself, and typically moves a centre by 0.1 eV, or by 0.3 for an early metal's d and 0.7 for a metal's p."}, "notes": ["Our DFT code projects the states on free atoms' orbitals, made orthogonal by Löwdin's method, and our own script averages over energy, so counts and shares are approximate.", "A shell's centre is the mean energy of the middle 80% of its filled states, over all its element's atoms, and its marks are the means around their 10% and 90% points. Its count includes its share of the bonds, so a formally empty shell has one too.", "Energies are from the valence-band top, and states are counted down to −17 eV. A shell may have gaps between its marks, so its centre is a mean and needn't be a level. Weight in a distant band can pull a mark far out, and the centre too.", "The shares of the highest filled and the lowest empty state are means over any states that are degenerate with them. Those within 0.3 eV can differ, since a flatter band nearby can outweigh that state.", "The rest of the states lies in shells that aren't named, such as most elements' outer s, or in no orbital, as between the atoms. Most metals' empty p shells aren't projected on, so their neighbours' counts and shares take in part of that weight.", "The d shell of Y is wide enough to take in part of the neighbours' states, so its weight in the filled states can be too high.", "These states are calculated without spin–orbit coupling, which would split Se 4p.", "The remaining notes are on the crystal's structure and ground state.", "The gap in r²SCAN is typically 20 to 30% too narrow, by our tests."], "values": {"filled_shells": {"Y 4d": {"electrons_per_atom": 1.7, "centre_eV": null, "lower_mark_eV": null, "upper_mark_eV": -0.8}, "Si 3p": {"electrons_per_atom": 2.3, "centre_eV": null, "lower_mark_eV": null, "upper_mark_eV": -2.2}, "Se 4p": {"electrons_per_atom": 4.7, "centre_eV": -2.2, "lower_mark_eV": -4.4, "upper_mark_eV": -0.5}}, "shares_within_0.3_eV_of_the_valence_band_top_percent": {"Se 4p": 90, "Y 4d": 7, "the rest": 3}, "shares_within_0.3_eV_of_the_conduction_band_bottom_percent": {"Y 4d": 69, "Se 4p": 11, "Si 3p": 2, "the rest": 17}, "shares_of_the_highest_filled_state_percent": {"Se 4p": 92, "Y 4d": 5, "the rest": 2}, "shares_of_the_lowest_empty_state_percent": {"Y 4d": 80, "Se 4p": 5, "Si 3p": 3, "the rest": 12}}, "structure": {"cell": {"a": 10.277, "c": 6.047}, "sites": [["Y", "3d", 0.137, 0.3578, 0], ["Y", "3d", 0.3602, 0.2229, 0.5044], ["Mg", "1a", 0, 0, 0.2978], ["Si", "1b", "1/3", "2/3", 0.4116], ["Si", "1c", "2/3", "1/3", 0.919], ["Se", "1b", "1/3", "2/3", 0.7848], ["Se", "1c", "2/3", "1/3", 0.2916], ["Se", "3d", 0.0981, 0.2533, 0.543], ["Se", "3d", 0.1005, 0.5779, 0.2598], ["Se", "3d", 0.2521, 0.1523, 0.0576], ["Se", "3d", 0.5221, 0.1007, 0.7666]], "relaxed_in": "r²SCAN", "starting_structure": "a guess, made by putting other elements into another crystal's structure, and relaxing or resizing it with learned potentials"}, "ground_state": {"method": "r²SCAN", "program": "our DFT code", "energy_above_hull_meV_per_atom": 20, "magnetic_order": "none"}, "notes_on_the_results": {"notes": ["Part of Y 4d lies far down, among the s bands, which pull its lower mark down to −11.0 eV, and can pull its centre too, which comes out at −3.04 eV, so neither is given as a value.", "Part of Si 3p lies far down, among the s bands, which pull its lower mark down to −12.8 eV, and can pull its centre too, which comes out at −6.12 eV, so neither is given as a value."]}, "run_times": {"this_property": ["Our DFT code, r²SCAN single point with density of states (23 atoms, 36 k-points, 441-point k-mesh for the density of states): 1.8 min on 16 vCPUs (AMD EPYC)."]}}